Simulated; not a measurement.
{"material": "Cmcm InBr(111) on Pnma Nd₂S₃(100)", "family": "junctions of semiconductors and insulators", "design": {"substrate": "Nd2S3", "film": "InBr", "fit": 1}, "method": "One abrupt interface between two stoichiometric slabs in vacuum, at 0 K, with the film strained to the substrate. Indices are on the axes of each space group's standard setting. Each crystal was relaxed beforehand in r²SCAN+rVV10 in VASP. The learned potential PET-MAD ranked its faces and endings, and with D3 chose the arrangement, and but for magnetic metals and some other magnets set the film's thinning and inner displacements and each slab's far face, which DFT holds as they are. r²SCAN+rVV10 in our DFT code (PAW, 480 eV, dipole correction) relaxed up to 6 Å on each side of the interface, and the same atoms of each slab alone, for up to three pairs of endings. The values are those of the pair with the highest work of separation less the cost of its two cuts, which is the potential's less what the bare slabs gain in DFT. Band edges are those of the unstrained bulk crystals in HSE06, plus any spin–orbit shift from r²SCAN in VASP, lined up by the atoms' potentials in each slab's middle, and followed to the interface along any field there.", "check_against_measurements": {"summary": "The valence offsets were compared with published measurements on 103 pairs, whatever face was measured, and the conduction offsets on 40, many of them derived from measured gaps. They were 0.91 and 0.93 eV off (root mean square). Half of the valence offsets were within 0.38 eV, but 19 missed by over 1 eV, and the worst by 3.9 eV. Sorted afterwards, those with a face that is said to be made neutral by a partly filled plane, or with a warning of a field, did no better than predicting no change, and those with a gap of over 6 eV were about 1.2 eV off. The work and the dipole are unchecked. About a fifth of the library was added after this comparison: most of its magnets, ordered alloys and semimetals, every crystal of over 24 atoms, and those with Pr, Nd or a noble gas.", "properties": {"valence offset": {"bar": "missed, with a mean error in a change of 0.92 eV, against a bar of 0.35 and 1.76 for predicting no change", "least_change_taken_as_resolved": "0.95 eV"}, "conduction offset": {"bar": "missed, with a mean error in a change of 0.70 eV, against a bar of 0.35 and 1.42 for predicting no change", "least_change_taken_as_resolved": "0.95 eV"}}}, "known_limit": "Our DFT code often warns that a k-mesh, which is shifted off Γ, lacks the crystal's symmetry. For 107 bulk crystals with that warning, the HSE06 gaps were within 0.1 eV of VASP's. Its effect on the slabs is untested.", "warnings": ["The 4f electrons of Nd are held in the core, as for a trivalent atom, by pslibrary's PAW files with an added f projector that was set by agreement with VASP.", "In real Nd₂S₃, 4f levels can lie inside this gap, which may then be narrower, and neither code has them.", "Nothing tests how far the two crystals would react in time, or whether this interface could be grown. Other faces, endings or oxygen contents can give very different values."], "caution": "Some of these results are doubtful; see the notes after them.", "substrate": {"formula": "Nd2S3", "space_group": "Pnma", "lattice_lengths_A": [7.478, 4.044, 15.62], "face": "(100)", "cells_in_the_ending": 1, "outer_planes_before_relaxing": "S, NdS₂ at 1.0 Å, Nd₂ at 1.8 Å, NdS₂ at 2.6 Å (the cut goes through a plane of S₂, and leaves it partly filled, with S)", "on_the_relaxed_bare_face": "each element's outermost atom lies at a depth of 0.0 Å for S and 1.0 Å for Nd", "hse06_gap_eV": 1.43, "r2scan_rvv10_gap_without_spin_orbit_coupling_eV": 1.03, "spin_orbit_coupling_included": true, "bare_ionisation_energy_eV": 6.56, "bare_electron_affinity_eV": 5.13}, "film": {"formula": "InBr", "space_group": "Cmcm", "lattice_lengths_A": [4.499, 12.216, 4.54], "face": "(111)", "cells_in_the_ending": 1, "outer_planes_before_relaxing": "InBr, InBr at 0.8 Å", "on_the_relaxed_bare_face": "each element's outermost atom lies at a depth of 0.0 Å for In and 0.2 Å for Br", "note": "The lattice lengths are the unstrained crystal's, and the bare levels the strained film's.", "hse06_gap_eV": 1.31, "r2scan_rvv10_gap_without_spin_orbit_coupling_eV": 1.1, "spin_orbit_coupling_included": true, "bare_ionisation_energy_eV": 4.82, "bare_electron_affinity_eV": 3.51}, "fit": "3 cells of InBr(111) on 2 of Nd₂S₃(100), with [11-2] along [010], in 126.3 Å² and 216 atoms; the film is strained by +3.1% and +1.2% in the plane and −0.6% along its normal", "values": {"valence_offset_eV": 1.22, "conduction_offset_eV": 1.09, "work_of_separation_J_per_m2": 0.64, "shortest_distance_across_A": 2.64, "interface_dipole_eV": -0.52, "alignment": "staggered (type II), with the lower conduction edge in Nd₂S₃ and the higher valence edge in InBr"}, "standard_errors": {"valence_offset_eV": 0.2, "conduction_offset_eV": 0.2, "interface_dipole_eV": 0.2}, "definitions": {"valence_offset_eV": "The film's valence edge less the substrate's.", "conduction_offset_eV": "The film's conduction edge less the substrate's.", "work_of_separation_J_per_m2": "The energy to part the interface into two relaxed slabs, with the film still strained.", "shortest_distance_across_A": "The shortest distance between an atom of the substrate and one of the film.", "interface_dipole_eV": "How far joining raises the film's levels against the substrate's, from where a common vacuum level puts them.", "standard_errors": "Rough allowances for tied endings, a field in a slab, charge in r²SCAN's bands or a semimetal's gap on the k-mesh. They aren't statistical, and leave out the method's own error."}, "search": ["the learned potential PET-MAD, with D3's dispersion, relaxed 32 placings, and has a work of separation of 0.62 J/m² for this one", "Nd₂S₃ ends, before relaxing and in one cell of its face, in S, NdS₂ at 1.0 Å, Nd₂ at 1.8 Å, NdS₂ at 2.6 Å (the cut goes through a plane of S₂, and leaves it partly filled, with S)", "InBr ends, before relaxing and in one cell of its face, in InBr, InBr at 0.8 Å", "the potential has no spin, and was given La in place of Nd"], "other_endings": [], "bonding": "shortest distance across 2.64 Å (In–S, the film's atom first); contacts within 1.17 times their covalent radii and 0.7 Å of both atoms' shortest: In–S 3.2 per nm² at 2.64–2.72 Å, Br–Nd 6.3 per nm² at 3.04–3.37 Å", "structure": {"cell_A": [[-8.087, 0.0, 0.0], [-4.044, -15.62, 0.0], [0.0, 0.0, 60.48]], "symbols": "S S Nd S Nd Nd S Nd S S S S Nd S Nd Nd S Nd S S S S Nd S Nd Nd S Nd S S S S Nd S Nd Nd S Nd S S S S Nd S Nd Nd S Nd S S S S Nd S Nd Nd S Nd S S S S Nd S Nd Nd S Nd S S S S Nd S Nd Nd S Nd S S S S Nd S Nd Nd S Nd S S S S Nd S Nd Nd S Nd S S S S Nd S Nd Nd S Nd S S S S Nd S Nd Nd S Nd S S In Br Br In In Br Br In In Br Br In In Br Br In In Br Br In In Br Br In In Br Br In In Br Br In In Br Br In In Br Br In In Br Br In In Br Br In In Br Br In In Br Br In In Br Br In In Br Br In In Br Br In In Br Br In In Br Br In In Br Br In In Br Br In In Br Br In In Br Br In In Br Br In", "substrate_atoms": 120, "positions_from_the_learned_potential_A": [[-7.08, -5.69, 7.09], [-5.06, -1.08, 7.6], [-7.08, -3.1, 8.1], [-7.07, -12.39, 7.95], [-5.05, -6.94, 8.6], [-7.08, -14.95, 8.91], [-5.05, -4.31, 9.72], [-5.05, -11.22, 9.48], [-7.08, -8.94, 9.24], [-5.06, -13.99, 10.67], [-7.07, -1.69, 10.8], [-5.06, -6.84, 11.61], [-7.08, -4.63, 11.86], [-7.08, -11.2, 11.81], [-5.05, -0.69, 12.52], [-7.08, -8.5, 12.8], [-5.05, -3.42, 13.47], [-5.05, -12.43, 13.48], [-7.08, -14.57, 13.61], [-5.05, -9.52, 14.49], [-7.08, -6.1, 14.63], [-5.05, -1.05, 15.5], [-7.08, -3.19, 15.64], [-7.08, -12.2, 15.65], [-5.05, -7.12, 16.32], [-7.08, -14.93, 16.54], [-5.05, -4.39, 17.21], [-5.05, -11.0, 17.22], [-7.08, -8.86, 17.35], [-5.05, -13.91, 18.23], [-7.08, -1.71, 18.36], [-5.05, -6.76, 19.24], [-7.08, -4.62, 19.38], [-7.08, -11.23, 19.39], [-5.05, -0.69, 20.06], [-7.08, -8.5, 20.28], [-5.05, -3.42, 20.94], [-5.05, -12.43, 20.96], [-7.08, -14.57, 21.09], [-5.05, -9.52, 21.97], [-7.08, -6.1, 22.1], [-5.05, -1.05, 22.98], [-7.08, -3.19, 23.12], [-7.08, -12.2, 23.13], [-5.05, -7.12, 23.8], [-7.08, -14.92, 24.04], [-5.06, -4.37, 24.75], [-5.05, -11.06, 24.81], [-7.08, -8.9, 24.92], [-5.06, -13.94, 25.83], [-7.09, -1.68, 25.92], [-5.05, -6.7, 26.86], [-7.06, -4.48, 27.03], [-7.05, -11.32, 27.09], [-5.07, -0.64, 27.59], [-7.06, -8.52, 27.82], [-5.01, -3.27, 28.61], [-5.06, -12.44, 28.85], [-7.11, -14.69, 28.96], [-5.01, -9.55, 29.54], [-3.03, -5.69, 7.09], [-1.01, -1.08, 7.6], [-3.04, -3.1, 8.1], [-11.12, -12.39, 7.95], [-9.1, -6.94, 8.6], [-11.12, -14.95, 8.91], [-9.1, -4.31, 9.72], [-9.1, -11.22, 9.48], [-3.03, -8.94, 9.24], [-9.1, -13.99, 10.67], [-3.03, -1.69, 10.8], [-9.1, -6.84, 11.61], [-3.03, -4.63, 11.86], [-3.03, -11.2, 11.81], [-1.01, -0.69, 12.52], [-3.03, -8.5, 12.8], [-1.01, -3.42, 13.47], [-9.1, -12.43, 13.48], [-11.12, -14.57, 13.61], [-9.1, -9.52, 14.49], [-3.03, -6.1, 14.63], [-1.01, -1.05, 15.5], [-3.03, -3.19, 15.64], [-11.12, -12.2, 15.65], [-9.1, -7.12, 16.32], [-11.12, -14.93, 16.54], [-9.1, -4.39, 17.21], [-9.1, -11.0, 17.22], [-3.03, -8.86, 17.35], [-9.1, -13.91, 18.23], [-3.03, -1.71, 18.36], [-9.1, -6.76, 19.24], [-3.03, -4.62, 19.38], [-3.03, -11.23, 19.39], [-1.01, -0.69, 20.06], [-3.03, -8.5, 20.28], [-1.01, -3.42, 20.94], [-9.1, -12.43, 20.96], [-11.12, -14.57, 21.09], [-9.1, -9.52, 21.97], [-3.03, -6.1, 22.1], [-1.01, -1.05, 22.98], [-3.03, -3.19, 23.12], [-11.12, -12.2, 23.13], [-9.1, -7.12, 23.8], [-11.13, -14.92, 24.04], [-9.09, -4.37, 24.76], [-9.1, -11.06, 24.8], [-3.03, -8.9, 24.9], [-9.1, -13.92, 25.83], [-3.03, -1.66, 25.91], [-9.08, -6.69, 26.88], [-3.03, -4.49, 26.99], [-3.06, -11.31, 27.08], [-1.02, -0.63, 27.6], [-3.01, -8.52, 27.8], [-1.04, -3.29, 28.64], [-9.11, -12.42, 28.77], [-11.14, -14.6, 28.92], [-9.06, -9.58, 29.48], [-6.23, -9.18, 53.39], [-8.0, -6.15, 53.23], [-8.06, -2.06, 52.62], [-5.75, -4.47, 52.49], [-4.94, -1.81, 50.42], [-6.54, -9.33, 50.31], [-6.66, -5.24, 49.65], [-8.27, -2.29, 49.53], [-3.58, -4.94, 47.24], [-5.19, -1.96, 47.12], [-5.34, -8.36, 46.51], [-6.94, -5.39, 46.37], [-6.26, -2.81, 44.17], [-3.83, -5.05, 44.04], [-8.03, -6.23, 43.44], [-5.59, -8.47, 43.3], [-4.91, -5.9, 41.1], [-6.52, -2.92, 40.97], [-6.67, -9.31, 40.36], [-8.27, -6.35, 40.23], [-7.59, -3.77, 38.02], [-5.16, -6.0, 37.89], [-5.31, -1.98, 37.29], [-6.92, -9.43, 37.15], [-5.86, -7.22, 34.77], [-7.77, -4.04, 34.89], [-3.54, -5.39, 34.29], [-5.61, -2.23, 34.06], [-9.06, -4.05, 31.15], [-7.05, -6.21, 29.94], [-7.07, -1.77, 31.28], [-4.99, -4.1, 31.18], [-2.18, -3.97, 53.39], [-3.96, -0.95, 53.23], [-8.06, -12.48, 52.62], [-5.75, -14.88, 52.49], [-4.94, -12.22, 50.42], [-2.49, -4.13, 50.31], [-2.61, -0.03, 49.65], [-8.27, -12.7, 49.53], [-11.66, -15.35, 47.24], [-5.19, -12.38, 47.12], [-1.3, -3.15, 46.51], [-2.9, -0.19, 46.37], [-6.26, -13.23, 44.17], [-11.92, -15.46, 44.04], [-3.98, -1.03, 43.44], [-1.54, -3.27, 43.3], [-0.86, -0.69, 41.1], [-6.52, -13.33, 40.97], [-2.63, -4.11, 40.36], [-4.23, -1.14, 40.23], [-7.59, -14.18, 38.02], [-1.12, -0.8, 37.89], [-5.31, -12.4, 37.29], [-2.87, -4.22, 37.15], [-2.28, -1.64, 35.0], [-7.72, -14.46, 34.79], [-7.83, -0.02, 34.45], [-5.61, -12.31, 34.05], [-8.66, -14.9, 31.63], [-2.77, -1.69, 31.81], [-7.08, -12.06, 31.16], [-4.69, -14.99, 31.6], [-10.27, -14.38, 53.39], [-3.96, -11.36, 53.23], [-4.02, -7.27, 52.62], [-9.8, -9.67, 52.49], [-8.98, -7.01, 50.42], [-10.58, -14.54, 50.31], [-10.7, -10.44, 49.65], [-4.23, -7.5, 49.53], [-7.62, -10.15, 47.24], [-9.23, -7.17, 47.12], [-9.39, -13.56, 46.51], [-2.9, -10.6, 46.37], [-2.22, -8.02, 44.17], [-7.87, -10.25, 44.04], [-3.98, -11.44, 43.44], [-9.63, -13.68, 43.3], [-8.95, -11.1, 41.1], [-2.47, -8.13, 40.97], [-10.71, -14.52, 40.36], [-4.23, -11.56, 40.23], [-3.55, -8.98, 38.02], [-9.2, -11.21, 37.89], [-9.36, -7.19, 37.29], [-10.96, -14.64, 37.15], [-10.19, -12.0, 35.0], [-3.82, -9.44, 34.97], [-7.95, -10.26, 34.22], [-9.04, -6.33, 33.36], [-5.18, -7.99, 31.62], [-11.0, -12.04, 31.33], [-3.06, -6.28, 30.02], [-10.18, -9.13, 31.81]], "relaxed_positions_A": [[-7.08, -5.69, 7.09], [-5.06, -1.08, 7.6], [-7.08, -3.1, 8.1], [-7.07, -12.39, 7.95], [-5.05, -6.94, 8.6], [-7.08, -14.95, 8.91], [-5.05, -4.31, 9.72], [-5.05, -11.22, 9.48], [-7.08, -8.94, 9.24], [-5.06, -13.99, 10.67], [-7.07, -1.69, 10.8], [-5.06, -6.84, 11.61], [-7.08, -4.63, 11.86], [-7.08, -11.2, 11.81], [-5.05, -0.69, 12.52], [-7.08, -8.5, 12.8], [-5.05, -3.42, 13.47], [-5.05, -12.43, 13.48], [-7.08, -14.57, 13.61], [-5.05, -9.52, 14.49], [-7.08, -6.1, 14.63], [-5.05, -1.05, 15.5], [-7.08, -3.19, 15.64], [-7.08, -12.2, 15.65], [-5.05, -7.12, 16.32], [-7.08, -14.93, 16.54], [-5.05, -4.39, 17.21], [-5.05, -11.0, 17.22], [-7.08, -8.86, 17.35], [-5.05, -13.91, 18.23], [-7.08, -1.71, 18.36], [-5.05, -6.76, 19.24], [-7.08, -4.62, 19.38], [-7.08, -11.23, 19.39], [-5.05, -0.69, 20.06], [-7.08, -8.5, 20.28], [-5.05, -3.42, 20.94], [-5.05, -12.43, 20.96], [-7.08, -14.57, 21.09], [-5.05, -9.52, 21.97], [-7.08, -6.1, 22.1], [-5.05, -1.05, 22.98], [-7.08, -3.19, 23.12], [-7.08, -12.2, 23.13], [-5.05, -7.12, 23.8], [-7.08, -14.93, 23.98], [-5.06, -4.37, 24.69], [-5.06, -11.06, 24.74], [-7.08, -8.91, 24.83], [-5.06, -13.94, 25.71], [-7.09, -1.69, 25.79], [-5.05, -6.71, 26.75], [-7.07, -4.5, 26.93], [-7.05, -11.34, 26.92], [-5.07, -0.66, 27.44], [-7.06, -8.55, 27.67], [-5.02, -3.27, 28.45], [-5.06, -12.48, 28.62], [-7.11, -14.72, 28.72], [-5.02, -9.59, 29.31], [-3.03, -5.69, 7.09], [-1.01, -1.08, 7.6], [-3.04, -3.1, 8.1], [-11.12, -12.39, 7.95], [-9.1, -6.94, 8.6], [-11.12, -14.95, 8.91], [-9.1, -4.31, 9.72], [-9.1, -11.22, 9.48], [-3.03, -8.94, 9.24], [-9.1, -13.99, 10.67], [-3.03, -1.69, 10.8], [-9.1, -6.84, 11.61], [-3.03, -4.63, 11.86], [-3.03, -11.2, 11.81], [-1.01, -0.69, 12.52], [-3.03, -8.5, 12.8], [-1.01, -3.42, 13.47], [-9.1, -12.43, 13.48], [-11.12, -14.57, 13.61], [-9.1, -9.52, 14.49], [-3.03, -6.1, 14.63], [-1.01, -1.05, 15.5], [-3.03, -3.19, 15.64], [-11.12, -12.2, 15.65], [-9.1, -7.12, 16.32], [-11.12, -14.93, 16.54], [-9.1, -4.39, 17.21], [-9.1, -11.0, 17.22], [-3.03, -8.86, 17.35], [-9.1, -13.91, 18.23], [-3.03, -1.71, 18.36], [-9.1, -6.76, 19.24], [-3.03, -4.62, 19.38], [-3.03, -11.23, 19.39], [-1.01, -0.69, 20.06], [-3.03, -8.5, 20.28], [-1.01, -3.42, 20.94], [-9.1, -12.43, 20.96], [-11.12, -14.57, 21.09], [-9.1, -9.52, 21.97], [-3.03, -6.1, 22.1], [-1.01, -1.05, 22.98], [-3.03, -3.19, 23.12], [-11.12, -12.2, 23.13], [-9.1, -7.12, 23.8], [-11.12, -14.93, 23.99], [-9.1, -4.37, 24.69], [-9.1, -11.05, 24.74], [-3.03, -8.91, 24.81], [-9.1, -13.93, 25.7], [-3.04, -1.69, 25.79], [-9.09, -6.71, 26.76], [-3.03, -4.51, 26.9], [-3.06, -11.33, 26.92], [-1.03, -0.66, 27.43], [-3.02, -8.54, 27.64], [-1.03, -3.29, 28.47], [-9.1, -12.48, 28.56], [-11.14, -14.65, 28.69], [-9.08, -9.63, 29.24], [-6.16, -9.18, 53.19], [-7.94, -6.15, 53.03], [-8.0, -2.06, 52.42], [-5.69, -4.47, 52.29], [-4.87, -1.81, 50.21], [-6.47, -9.33, 50.11], [-6.59, -5.23, 49.45], [-8.2, -2.29, 49.32], [-3.51, -4.94, 47.04], [-5.12, -1.96, 46.91], [-5.28, -8.36, 46.31], [-6.88, -5.39, 46.17], [-6.2, -2.81, 43.97], [-3.77, -5.04, 43.84], [-7.96, -6.23, 43.24], [-5.52, -8.47, 43.1], [-4.84, -5.89, 40.89], [-6.45, -2.92, 40.77], [-6.61, -9.31, 40.16], [-8.21, -6.35, 40.03], [-7.53, -3.77, 37.82], [-5.1, -6.0, 37.69], [-5.25, -1.98, 37.09], [-6.85, -9.43, 36.95], [-5.83, -7.19, 34.66], [-7.76, -4.0, 34.69], [-3.51, -5.36, 34.09], [-5.56, -2.17, 33.96], [-9.08, -4.05, 31.03], [-7.07, -6.25, 29.7], [-7.09, -1.76, 31.13], [-5.04, -4.08, 31.05], [-2.12, -3.97, 53.19], [-3.89, -0.95, 53.03], [-8.0, -12.48, 52.42], [-5.69, -14.88, 52.29], [-4.87, -12.22, 50.21], [-2.43, -4.13, 50.11], [-2.55, -0.03, 49.45], [-8.2, -12.7, 49.32], [-11.6, -15.35, 47.04], [-5.12, -12.38, 46.91], [-1.23, -3.15, 46.31], [-2.84, -0.19, 46.17], [-6.2, -13.23, 43.97], [-11.85, -15.46, 43.84], [-3.92, -1.02, 43.24], [-1.48, -3.27, 43.1], [-0.8, -0.69, 40.89], [-6.45, -13.33, 40.77], [-2.56, -4.11, 40.16], [-4.16, -1.14, 40.03], [-7.53, -14.18, 37.82], [-1.05, -0.79, 37.69], [-5.25, -12.39, 37.09], [-2.81, -4.22, 36.95], [-2.19, -1.67, 34.85], [-7.66, -14.42, 34.55], [-7.8, 0.02, 34.25], [-5.55, -12.24, 33.88], [-8.69, -14.91, 31.56], [-2.83, -1.71, 31.55], [-7.08, -12.08, 30.86], [-4.73, -14.99, 31.45], [-10.21, -14.38, 53.19], [-3.89, -11.36, 53.03], [-3.95, -7.27, 52.42], [-9.73, -9.67, 52.29], [-8.92, -7.01, 50.21], [-10.51, -14.54, 50.11], [-10.64, -10.44, 49.45], [-4.16, -7.5, 49.32], [-7.56, -10.14, 47.04], [-9.17, -7.17, 46.91], [-9.32, -13.56, 46.31], [-2.84, -10.6, 46.17], [-2.16, -8.02, 43.97], [-7.81, -10.25, 43.84], [-3.92, -11.44, 43.24], [-9.57, -13.68, 43.1], [-8.89, -11.1, 40.89], [-2.41, -8.13, 40.77], [-10.65, -14.52, 40.16], [-4.16, -11.56, 40.03], [-3.48, -8.98, 37.82], [-9.14, -11.21, 37.69], [-9.29, -7.19, 37.09], [-10.89, -14.64, 36.95], [-10.14, -11.99, 34.85], [-3.77, -9.39, 34.75], [-7.91, -10.25, 33.99], [-9.01, -6.36, 33.28], [-5.18, -8.03, 31.43], [-11.03, -12.07, 30.98], [-3.06, -6.29, 29.76], [-10.13, -9.14, 31.62]], "largest_force_eV_per_A": 0.058}, "notes_on_the_results": {"warnings": ["Nd₂S₃'s bare levels, and so the dipole, are those of its partly filled plane, and may be far from a real surface's. So may the line-up, where the crystals hardly bond.", "In r²SCAN's narrower gaps the two crystals' bands overlap, so charge that passes between them may make the offsets too small.", "The joined cell has rearranged, moving an atom of In in InBr by 2.5 Å, and another search could end elsewhere."]}, "run_times": ["structure search with the learned potential PET-MAD and D3 (216 atoms): 465 s on 16 vCPUs (AMD EPYC).", "r²SCAN+rVV10 potentials and edges of a bulk crystal in our DFT code, 2 runs (4 to 20 atoms): 6 to 7 s each on 16 vCPUs (AMD EPYC).", "HSE06 band edges of a bulk crystal in our DFT code (20 atoms): 16 s on 60 vCPUs (AMD EPYC).", "HSE06 band edges of a bulk crystal in our DFT code (4 atoms): 8 s on 16 vCPUs (AMD EPYC).", "r²SCAN+rVV10 relaxation of a slab in our DFT code, 3 runs (96 to 216 atoms): 93 to 2,265 s each on 16 vCPUs (Intel Xeon).", "r²SCAN+rVV10 single point of a slab in our DFT code (216 atoms): 538 s on 60 vCPUs (Intel Xeon).", "r²SCAN+rVV10 single point of a slab in our DFT code, 2 runs (96 to 120 atoms): 92 to 127 s each on 16 vCPUs (Intel Xeon)."]}